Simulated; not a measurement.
{"formula": "SrNb4O11", "space_group": "P6_322", "property": "lattice thermal conductivity", "of": {"temperature_K": 300}, "method": {"name": "harmonic phonons by finite displacements in r²SCAN", "program": "Our DFT code for the forces and phonopy 4.13 for the interpolation, with our own scripts for the force constants and sums", "known_error": "In our tests of r²SCAN, 11 of 136 crystals with a measured structure had an imaginary mode, and in 7 crystals whose lowest mode was at 20i to 73i cm⁻¹, VASP's lay within 9 cm⁻¹ of it."}, "notes": ["Wavevectors q are in the reciprocal axes of the conventional cell.", "The remaining notes are on the crystal's structure and ground state.", "In a wide-gap oxide of Ti, V, Nb, Ta, Mo or W, the gap in r²SCAN is typically 0 to 15% below the measured edge of absorption, by our tests."], "caution": "Some of these results are doubtful; see the notes after them.", "values": {"conductivity_W_per_m_K": null}, "structure": {"cell": {"a": 6.28, "c": 12.35}, "sites": [["Sr", "2c", "1/3", "2/3", 0.25], ["Nb", "2d", "1/3", "2/3", 0.75], ["Nb", "6g", 0.6446, 0, 0], ["O", "4f", "1/3", "2/3", 0.0346], ["O", "6g", 0.2425, 0, 0], ["O", "12i", 0.0626, 0.4367, 0.6538]], "relaxed_in": "r²SCAN", "starting_structure": "a guess, made by putting other elements into another crystal's structure, and relaxing or resizing it with learned potentials"}, "ground_state": {"method": "r²SCAN", "program": "our DFT code", "energy_above_hull_meV_per_atom": 0, "magnetic_order": "none"}, "notes_on_the_results": {"notes": ["No conductivity was calculated, since the Boltzmann equation needs every phonon to be real.", "There are imaginary modes at 1 of the 5 wavevectors that were calculated. The lowest calculated mode is 28i cm⁻¹ at q = (1/8, 1/8, 0). It has 65% of its kinetic energy on Nb and 27% on O, and moves the atoms mostly perpendicular to c. O moves furthest. So the crystal would distort at 0 K, unless zero-point motion prevents it. Heat can make such a structure stable, which harmonic phonons can't show."]}, "run_times": {"this_property": ["Our DFT code, r²SCAN single point, 107 runs: from 24 s (32 atoms, 144 k-points) to 6.3 min (256 atoms, 8 k-points) on 16 vCPUs, summing to 4.4 h.", "Our DFT code, r²SCAN single point (32 atoms, 64 k-points): 62 s on 4 vCPUs (AMD EPYC).", "Our DFT code, r²SCAN DFPT permittivity and Born charges with their ground state (32 atoms, 32 k-points, further k-points of its own for the field's response): 28 s on 16 vCPUs (AMD EPYC).", "phonopy, phonon spectrum and thermal properties from given force constants (32 atoms): 14 s on 4 vCPUs (Intel Xeon).", "phonopy, phonon density of states from given force constants (32 atoms): 3 s on 4 vCPUs (Intel Xeon).", "Together these used 70 vCPU-hours."]}}